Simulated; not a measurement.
{"series": "Pairs of Zr on a site of Al with a defect on a site of Al in α-Al2O3, at the charge +1", "what_changes": "the partner", "about": "These values are gathered from the members' own records, and the series may have further members that aren't given here. A pair of members is compared in the methods that have both. The methods disagree on it if two put it in opposite orders, each by more than any stated margin, and it's otherwise too close to tell if one is within that margin. Signs are counted likewise. A percentage is null where the mean size is within the margin. Agreement between methods doesn't show that they're right.", "quantities": [{"quantity": "the relaxation volume with the Fermi level tied to the conduction band's edge, in Å³", "methods_and_checks": ["Plane-wave PAW DFT, from supercells' stresses, with each method on its own lattice. Against measurements, and as a share of their mean size, HSE06 missed the volumes of 12 dopants in Si, Ge, GaAs and diamond by 20% on average, the pressure shifts of 16 levels in Si, Ge, GaAs and InP by 19%, and the traceless dipoles of 6 defects in Si and diamond by 26%, with every clear sign right. Most of those levels' shifts are largely the band's own. No other host was checked, and so no oxide or nitride."], "members": [{"member": "Ca on a site of Al", "HSE06": 31.5, "DD-r²SCAN": 31.2, "r²SCAN": 31.4}, {"member": "Ga on a site of Al", "HSE06": 21.6, "DD-r²SCAN": 21.2, "r²SCAN": 21.5}, {"member": "Hf on a site of Al", "HSE06": 29.9, "DD-r²SCAN": 29.8, "r²SCAN": 29.8}, {"member": "La on a site of Al", "HSE06": 36.9, "DD-r²SCAN": 36.8, "r²SCAN": 37.3}, {"member": "Mg on a site of Al", "HSE06": 23.7, "DD-r²SCAN": 23.6, "HSEsol": 22.9}, {"member": "Y on a site of Al", "HSE06": 31.6, "DD-r²SCAN": 31.4, "r²SCAN": 31.7}, {"member": "Zn on a site of Al", "HSE06": 24.4, "DD-r²SCAN": 24.3, "HSEsol": 23.3}, {"member": "Zr on a site of Al", "HSE06": 30.2, "DD-r²SCAN": 30.2, "r²SCAN": 30.4}], "agreement": {"margin": 0.7, "all methods": {"on_each_member's_sign": {"agree": 8, "disagree": 0}, "on_each_pair's_order": {"agree": 25, "disagree": 0, "too_close_to_tell": 3}}, "DD-r²SCAN against HSE06": {"on_each_member's_sign": {"agree": 8, "disagree": 0}, "on_each_pair's_order": {"agree": 25, "disagree": 0, "too_close_to_tell": 3}, "mean_difference": -0.163, "mean_absolute_difference_as_percent_of_the_mean_size": 0.6, "mean_absolute_difference_in_changes_between_members_as_percent_of_their_mean_size": 2.4}, "r²SCAN against HSE06": {"on_each_member's_sign": {"agree": 6, "disagree": 0}, "on_each_pair's_order": {"agree": 13, "disagree": 0, "too_close_to_tell": 2}, "mean_difference": 0.0667, "mean_absolute_difference_as_percent_of_the_mean_size": 0.6, "mean_absolute_difference_in_changes_between_members_as_percent_of_their_mean_size": 4.3}, "HSEsol against HSE06": {"on_each_member's_sign": {"agree": 2, "disagree": 0}, "on_each_pair's_order": {"agree": 0, "disagree": 0, "too_close_to_tell": 1}, "mean_difference": -0.95, "mean_absolute_difference_as_percent_of_the_mean_size": 4.0, "mean_absolute_difference_in_changes_between_members_as_percent_of_their_mean_size": null}}}]}